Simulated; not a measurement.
{"material": "P4₂/mmc PtS(100) on P-3m1 HfS₂(0001)", "family": "junctions of semiconductors and insulators", "design": {"substrate": "HfS2", "film": "PtS", "fit": 1}, "method": "One abrupt interface between two stoichiometric slabs in vacuum, at 0 K, with the film strained to the substrate. Indices are on the axes of each space group's standard setting. Each crystal was relaxed beforehand in r²SCAN+rVV10 in VASP. The learned potential PET-MAD ranked its faces and endings, and with D3 chose the arrangement, and but for magnetic metals and some other magnets set the film's thinning and inner displacements and each slab's far face, which DFT holds as they are. r²SCAN+rVV10 in our DFT code (PAW, 480 eV, dipole correction) relaxed up to 6 Å on each side of the interface, and the same atoms of each slab alone, for up to three pairs of endings. The values are those of the pair with the highest work of separation less the cost of its two cuts, which is the potential's less what the bare slabs gain in DFT. Band edges are those of the unstrained bulk crystals in HSE06, plus any spin–orbit shift from r²SCAN in VASP, lined up by the atoms' potentials in each slab's middle, and followed to the interface along any field there.", "check_against_measurements": {"summary": "The valence offsets were compared with published measurements on 103 pairs, whatever face was measured, and the conduction offsets on 40, many of them derived from measured gaps. They were 0.91 and 0.93 eV off (root mean square). Half of the valence offsets were within 0.38 eV, but 19 missed by over 1 eV, and the worst by 3.9 eV. Sorted afterwards, those with a face that is said to be made neutral by a partly filled plane, or with a warning of a field, did no better than predicting no change, and those with a gap of over 6 eV were about 1.2 eV off. The work and the dipole are unchecked. About a fifth of the library was added after this comparison: most of its magnets, ordered alloys and semimetals, every crystal of over 24 atoms, and those with Pr, Nd or a noble gas.", "properties": {"valence offset": {"bar": "missed, with a mean error in a change of 0.92 eV, against a bar of 0.35 and 1.76 for predicting no change", "least_change_taken_as_resolved": "0.95 eV"}, "conduction offset": {"bar": "missed, with a mean error in a change of 0.70 eV, against a bar of 0.35 and 1.42 for predicting no change", "least_change_taken_as_resolved": "0.95 eV"}}}, "warnings": ["Nothing tests how far the two crystals would react in time, or whether this interface could be grown. Other faces, endings or oxygen contents can give very different values."], "caution": "Some of these results are doubtful; see the notes after them.", "substrate": {"formula": "HfS2", "space_group": "P-3m1", "lattice_lengths_A": [3.63, 3.63, 5.885], "face": "(0001)", "cells_in_the_ending": 1, "outer_planes_before_relaxing": "S, Hf at 1.4 Å, S at 2.9 Å", "on_the_relaxed_bare_face": "each element's outermost atom lies at a depth of 0.0 Å for S and 1.4 Å for Hf", "hse06_gap_eV": 1.85, "r2scan_rvv10_gap_without_spin_orbit_coupling_eV": 1.33, "spin_orbit_coupling_included": true, "bare_ionisation_energy_eV": 6.81, "bare_electron_affinity_eV": 4.96}, "film": {"formula": "PtS", "space_group": "P4_2/mmc", "lattice_lengths_A": [3.476, 3.476, 6.121], "face": "(100)", "cells_in_the_ending": 2, "outer_planes_before_relaxing": "Pt, Pt₂S₄ at 1.7 Å", "on_the_relaxed_bare_face": "each element's outermost atom lies at a depth of 0.0 Å for Pt and 1.4 Å for S", "note": "The lattice lengths are the unstrained crystal's, and the bare levels the strained film's.", "hse06_gap_eV": 1.57, "r2scan_rvv10_gap_without_spin_orbit_coupling_eV": 0.8, "spin_orbit_coupling_included": true, "bare_ionisation_energy_eV": 5.57, "bare_electron_affinity_eV": 4.01}, "fit": "2 cells of PtS(100) on 4 of HfS₂(0001), with [010] along [11-20], in 45.6 Å² and 104 atoms; the film is strained by +4.4% and +2.7% in the plane and −3.4% along its normal", "values": {"valence_offset_eV": 1.14, "conduction_offset_eV": 0.86, "work_of_separation_J_per_m2": 0.87, "shortest_distance_across_A": 2.41, "interface_dipole_eV": -0.09, "alignment": "staggered (type II), with the lower conduction edge in HfS₂ and the higher valence edge in PtS"}, "standard_errors": {}, "definitions": {"valence_offset_eV": "The film's valence edge less the substrate's.", "conduction_offset_eV": "The film's conduction edge less the substrate's.", "work_of_separation_J_per_m2": "The energy to part the interface into two relaxed slabs, with the film still strained.", "shortest_distance_across_A": "The shortest distance between an atom of the substrate and one of the film.", "interface_dipole_eV": "How far joining raises the film's levels against the substrate's, from where a common vacuum level puts them."}, "search": ["the learned potential PET-MAD, with D3's dispersion, relaxed 32 placings of 2 pairs of endings, and has a work of separation of 1.03 J/m² for this one", "HfS₂ ends, before relaxing and in one cell of its face, in S, Hf at 1.4 Å, S at 2.9 Å", "PtS(100) is made neutral by a partly filled outer plane, and ends, before relaxing and in 2 cells of its face, in Pt, Pt₂S₄ at 1.7 Å"], "other_endings": ["in the same DFT with PtS ending in PtS₂, Pt₂ at 1.7 Å, which ranks 0.59 J/m² behind: valence offset +0.52 eV, conduction offset +0.24 eV, dipole −0.09 eV and work of separation 0.23 J/m², with a bare ionisation energy of 6.20 eV for PtS and S–S nearest across (its joined cell's furthest atom, of Pt, moved 0.33 Å)"], "bonding": "shortest distance across 2.41 Å (Pt–S, the film's atom first); contacts within 1.17 times their covalent radii and 0.7 Å of both atoms' shortest: Pt–S 4.4 per nm² at 2.41 Å, Pt–Hf 2.2 per nm² at 3.08 Å", "structure": {"cell_A": [[3.63, 0.0, 0.0], [0.0, 12.574, 0.0], [0.0, 0.0, 60.48]], "symbols": "S Hf S S Hf S S Hf S S Hf S S Hf S S Hf S S Hf S S Hf S S Hf S S Hf S S Hf S S Hf S S Hf S S Hf S S Hf S S Hf S Pt Pt S S Pt S S Pt Pt Pt S S Pt S S Pt Pt Pt S S Pt S S Pt Pt Pt S S Pt S S Pt Pt Pt S S Pt S S Pt Pt Pt S S Pt S S Pt Pt Pt S S Pt S S Pt", "substrate_atoms": 48, "positions_from_the_learned_potential_A": [[1.81, 1.04, 7.64], [3.62, 12.56, 9.08], [3.63, 2.09, 10.51], [1.81, 1.05, 13.52], [0.0, 0.0, 14.96], [-0.0, 2.1, 16.4], [1.81, 1.05, 19.41], [0.0, 0.0, 20.85], [-0.0, 2.1, 22.28], [1.84, 1.04, 25.28], [0.03, 12.57, 26.7], [0.11, 2.13, 28.18], [3.63, 4.18, 7.64], [1.81, 3.13, 9.08], [1.81, 5.23, 10.51], [3.63, 4.19, 13.52], [1.81, 3.14, 14.96], [1.81, 5.24, 16.4], [3.63, 4.19, 19.41], [1.81, 3.14, 20.85], [1.81, 5.24, 22.28], [0.08, 4.16, 25.27], [1.9, 3.17, 26.68], [1.86, 5.23, 28.13], [1.81, 7.33, 7.64], [3.62, 6.27, 9.08], [3.63, 8.38, 10.51], [1.81, 7.33, 13.52], [3.63, 6.29, 14.96], [-0.0, 8.38, 16.4], [1.81, 7.33, 19.41], [3.63, 6.29, 20.85], [-0.0, 8.38, 22.28], [1.83, 7.31, 25.24], [0.03, 6.28, 26.71], [3.61, 8.38, 28.11], [3.63, 10.47, 7.64], [1.81, 9.42, 9.08], [1.81, 11.52, 10.51], [3.63, 10.48, 13.52], [1.81, 9.43, 14.96], [1.81, 11.53, 16.4], [3.63, 10.48, 19.41], [1.81, 9.43, 20.85], [1.81, 11.53, 22.28], [3.6, 10.5, 25.27], [1.78, 9.36, 26.65], [1.81, 11.48, 28.14], [0.6, 6.58, 52.84], [2.45, 3.46, 51.24], [0.64, 4.93, 51.33], [0.63, 8.22, 51.33], [2.45, 9.69, 51.24], [0.63, 11.19, 51.42], [0.64, 1.96, 51.42], [0.64, 6.58, 49.7], [0.64, 0.29, 49.82], [2.45, 3.42, 48.06], [0.64, 4.94, 48.04], [0.64, 8.22, 48.04], [2.45, 9.74, 48.06], [0.64, 11.27, 48.1], [0.64, 1.89, 48.1], [0.64, 6.58, 46.41], [0.64, 0.29, 46.41], [2.45, 3.43, 44.73], [0.63, 4.96, 44.73], [0.64, 8.2, 44.73], [2.45, 9.72, 44.73], [0.63, 11.25, 44.73], [0.64, 1.91, 44.73], [0.64, 6.58, 43.05], [0.64, 0.29, 43.05], [2.45, 3.43, 41.37], [0.63, 4.96, 41.37], [0.64, 8.2, 41.37], [2.45, 9.72, 41.37], [0.63, 11.25, 41.37], [0.64, 1.91, 41.37], [0.64, 6.58, 39.69], [0.64, 0.29, 39.69], [2.45, 3.43, 38.01], [0.63, 4.96, 38.01], [0.64, 8.2, 38.01], [2.45, 9.72, 38.01], [0.63, 11.25, 38.01], [0.64, 1.91, 38.01], [0.64, 6.58, 36.33], [0.64, 0.29, 36.33], [2.42, 3.46, 34.67], [0.61, 4.99, 34.63], [0.67, 8.18, 34.63], [2.49, 9.7, 34.67], [0.67, 11.22, 34.69], [0.6, 1.94, 34.7], [0.63, 6.59, 32.9], [0.63, 0.3, 33.04], [2.31, 3.39, 31.5], [0.51, 4.89, 31.33], [0.73, 8.31, 31.34], [2.55, 9.82, 31.46], [0.74, 11.31, 31.35], [0.5, 1.9, 31.41], [0.71, 0.37, 29.67]], "relaxed_positions_A": [[1.81, 1.04, 7.64], [3.62, 12.56, 9.08], [3.63, 2.09, 10.51], [1.81, 1.05, 13.52], [0.0, 0.0, 14.96], [0.0, 2.1, 16.4], [1.81, 1.05, 19.41], [0.0, 0.0, 20.85], [0.0, 2.1, 22.28], [1.84, 1.02, 25.28], [0.04, 12.56, 26.71], [0.09, 2.13, 28.16], [3.63, 4.18, 7.64], [1.81, 3.13, 9.08], [1.81, 5.23, 10.51], [3.63, 4.19, 13.52], [1.81, 3.14, 14.96], [1.81, 5.24, 16.4], [3.63, 4.19, 19.41], [1.81, 3.14, 20.85], [1.81, 5.24, 22.28], [0.07, 4.16, 25.25], [1.88, 3.17, 26.67], [1.85, 5.23, 28.13], [1.81, 7.33, 7.64], [3.62, 6.27, 9.08], [3.63, 8.38, 10.51], [1.81, 7.33, 13.52], [3.63, 6.29, 14.96], [0.0, 8.38, 16.4], [1.81, 7.33, 19.41], [3.63, 6.29, 20.85], [0.0, 8.38, 22.28], [1.83, 7.3, 25.23], [0.03, 6.29, 26.72], [3.61, 8.36, 28.12], [3.63, 10.47, 7.64], [1.81, 9.42, 9.08], [1.81, 11.52, 10.51], [3.63, 10.48, 13.52], [1.81, 9.43, 14.96], [1.81, 11.53, 16.4], [3.63, 10.48, 19.41], [1.81, 9.43, 20.85], [1.81, 11.53, 22.28], [3.6, 10.49, 25.26], [1.78, 9.37, 26.66], [1.81, 11.46, 28.15], [0.59, 6.59, 52.89], [2.45, 3.47, 51.3], [0.63, 4.94, 51.39], [0.63, 8.23, 51.39], [2.44, 9.7, 51.3], [0.63, 11.2, 51.48], [0.63, 1.97, 51.48], [0.63, 6.59, 49.76], [0.63, 0.3, 49.88], [2.45, 3.43, 48.12], [0.63, 4.95, 48.1], [0.63, 8.23, 48.1], [2.45, 9.75, 48.12], [0.63, 11.28, 48.15], [0.63, 1.9, 48.16], [0.63, 6.59, 46.46], [0.63, 0.3, 46.46], [2.44, 3.44, 44.78], [0.63, 4.97, 44.78], [0.63, 8.21, 44.78], [2.44, 9.73, 44.78], [0.63, 11.26, 44.78], [0.63, 1.92, 44.78], [0.63, 6.59, 43.1], [0.63, 0.3, 43.1], [2.44, 3.44, 41.42], [0.63, 4.97, 41.42], [0.63, 8.21, 41.42], [2.44, 9.73, 41.42], [0.63, 11.26, 41.42], [0.63, 1.92, 41.42], [0.63, 6.59, 39.74], [0.63, 0.3, 39.74], [2.44, 3.44, 38.06], [0.63, 4.97, 38.06], [0.63, 8.21, 38.06], [2.44, 9.73, 38.06], [0.63, 11.26, 38.06], [0.63, 1.92, 38.06], [0.63, 6.59, 36.38], [0.63, 0.3, 36.38], [2.41, 3.46, 34.71], [0.6, 5.0, 34.67], [0.67, 8.19, 34.68], [2.48, 9.72, 34.71], [0.67, 11.25, 34.72], [0.6, 1.93, 34.73], [0.63, 6.61, 32.94], [0.63, 0.31, 33.05], [2.32, 3.41, 31.51], [0.52, 4.92, 31.34], [0.72, 8.31, 31.36], [2.54, 9.82, 31.47], [0.73, 11.31, 31.37], [0.51, 1.92, 31.42], [0.71, 0.37, 29.69]], "largest_force_eV_per_A": 0.023}, "notes_on_the_results": {"warnings": ["Alone, the slab of PtS has states deep in its gap, as a face that isn't fully reconstructed does. Its bare levels, the dipole and the work may therefore be far from a real surface's, and so may the line-up where the crystals hardly bond."]}, "run_times": ["structure search with the learned potential PET-MAD and D3 (104 atoms): 251 s on 16 vCPUs (AMD EPYC).", "r²SCAN+rVV10 potentials and edges of a bulk crystal in our DFT code, 2 runs (3 to 4 atoms): 5 to 8 s each on 16 vCPUs (AMD EPYC, Intel Xeon).", "HSE06 band edges of a bulk crystal in our DFT code, 2 runs (3 to 4 atoms): 8 s each on 16 vCPUs (AMD EPYC, Intel Xeon).", "r²SCAN+rVV10 relaxation of a slab in our DFT code, 5 runs (48 to 104 atoms): 21 to 587 s each on 16 vCPUs (AMD EPYC, Intel Xeon).", "r²SCAN+rVV10 single point of a slab in our DFT code, 5 runs (48 to 104 atoms): 21 to 168 s each on 16 vCPUs (AMD EPYC, Intel Xeon)."]}